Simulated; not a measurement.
{"formula": "MoRh2Pt6", "space_group": "P4_2/mnm", "property": "magnetic ground state among collinear orders", "method": {"name": "r²SCAN", "program": "dft", "known_error": "On metals with no moment on V to Ni or in an f shell in our tests, it told rightly whether a magnet has a net moment or is an antiferromagnet in 4 of 7, gave moments to 7 of 18 that have no magnetic order, and made weak magnets' moments several times too large. Its competing phases and elements may have used any of our builds. Put on one zero, their energies agreed within 0.13 meV per atom in nine of ten, but about one magnetic run in fifty ended in another state."}, "notes": ["The values leave out spin–orbit coupling."], "structure": {"cell": {"a": 8.311, "c": 3.88}, "sites": [["Mo", "2a", 0, 0, 0], ["Rh", "4f", 0.3407, 0.3407, 0], ["Pt", "4g", 0.3383, 0.6617, 0], ["Pt", "8i", -0.0002, 0.328, 0]], "relaxed_in": "r²SCAN", "starting_structure": "a guess, made by putting other elements into another crystal's structure, and relaxing or resizing it with learned potentials"}, "values": {"magnetic_order": "none", "kind_of_order_is_decided_in_this_method": true, "net_moment_μB_per_formula_unit": 0.0}, "ground_state": {"method": "r²SCAN", "program": "dft", "energy_above_hull_meV_per_atom": 0}, "notes_on_the_results": {"notes": ["No lower state came from starting with parallel or opposed spins. The first, coarse run had moments, which died in the relaxation."]}}